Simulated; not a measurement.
{"material": "Im-3m Nb(110) on P6₃/mmc WS₂(0001)", "family": "metals on semiconductors and insulators", "design": {"substrate": "WS2", "film": "Nb", "fit": 1}, "method": "One abrupt interface between two stoichiometric slabs in vacuum, at 0 K, with the film strained to the substrate. Indices are on the axes of each space group's standard setting. Each crystal was relaxed beforehand in r²SCAN+rVV10 in VASP. The learned potential PET-MAD ranked its faces and endings, and with D3 chose the arrangement, and but for magnetic metals and some other magnets set the film's thinning and inner displacements and each slab's far face, which DFT holds as they are. r²SCAN+rVV10 in our DFT code (PAW, 480 eV, dipole correction) relaxed up to 6 Å on each side of the interface, and the same atoms of each slab alone, for up to three pairs of endings. The values are those of the pair with the highest work of separation less the cost of its two cuts, which is the potential's less what the bare slabs gain in DFT. Band edges are those of the unstrained bulk crystals in HSE06, plus any spin–orbit shift from r²SCAN in VASP, lined up by the atoms' potentials in each slab's middle, and followed to the interface along any field there.", "check_against_measurements": {"summary": "The barriers were compared with published measurements on 249 pairs, whatever face was measured and with a pair's two barriers related by its measured gap, and were 0.45 eV off for electrons and 0.53 for holes (root mean square), with the largest misses on wide gaps. Their differences between two substrates under one metal beat predicting none, though for electrons only narrowly without the gaps of over 5 eV, but those between two metals on one substrate didn't: they were 0.44 eV off against 0.38, though 70% of those measured at 0.2 eV or more had the right sign. The works were compared with those of 62 pairs, mostly from liquid drops on ceramics or glass and then raised by 28% (the median by which the solid metals' calculated surface energies exceed their liquids' measured surface tensions), and were 0.76 J/m² too high on average, most of all on nitrides, SiC and diamond, and their differences were worse than predicting none (1.04 against 0.54 J/m²). The dipole is unchecked. Where two metals' barriers were calculated to differ by 0.65 eV or more, the measured difference was typically a third of that, so a ranking of metals is the calculation's, and may not hold in real contacts. The 25 electron barriers that were calculated at 0.6 eV or less, with 1.5 eV or more for holes, were 0.5 eV too low on average. About a fifth of the library was added after this comparison: most of its magnets, ordered alloys and semimetals, every crystal of over 24 atoms, and those with Pr, Nd or a noble gas. Eleven electron barriers with those metals, seven of them Cr's, were then 0.77 eV off, or 0.43 without Cr on BN, which was 2.2 eV too low. Three more were stopped unfinished.", "properties": {"electron barrier": {"bar": "missed, with an error in a change of substrate of 0.63 eV, against a bar of 0.40 and 1.31 for predicting no change", "least_change_taken_as_resolved": "0.65 eV"}, "hole barrier": {"bar": "missed, with an error in a change of substrate of 0.80 eV, against a bar of 0.40 and 1.71 for predicting no change", "least_change_taken_as_resolved": "0.8 eV"}}, "failed": {"a barrier's change between two metals on one substrate": "an error of 0.44 eV, against a bar of 0.40 and 0.38 for predicting no change", "work of separation": "an error in a change of 1.04 J/m², against a bar of 0.45 and 0.54 for predicting no change"}}, "known_limit": "Against measurements of liquid metals on crystals with a gap, this method's works of separation did worse than predicting no change. They are those of ideal, clean faces, and can be many times the measured ones, above all on diamond, SiC and nitrides.", "warnings": ["Nothing tests how far the two crystals would react in time, or whether this interface could be grown. Other faces, endings or oxygen contents can give very different values."], "substrate": {"formula": "WS2", "space_group": "P6_3/mmc", "lattice_lengths_A": [3.167, 3.167, 12.419], "face": "(0001)", "cells_in_the_ending": 1, "outer_planes_before_relaxing": "S, W at 1.6 Å", "on_the_relaxed_bare_face": "each element's outermost atom lies at a depth of 0.0 Å for S and 1.6 Å for W", "hse06_gap_eV": 1.5, "r2scan_rvv10_gap_without_spin_orbit_coupling_eV": 1.11, "spin_orbit_coupling_included": true, "bare_ionisation_energy_eV": 5.46, "bare_electron_affinity_eV": 3.95}, "film": {"formula": "Nb", "space_group": "Im-3m", "lattice_lengths_A": [3.294, 3.294, 3.294], "face": "(110)", "cells_in_the_ending": 1, "outer_planes_before_relaxing": "Nb, Nb at 2.3 Å", "note": "The lattice lengths are the unstrained crystal's, and the bare levels the strained film's.", "bare_work_function_eV": 4.77}, "fit": "6 cells of Nb(110) on 5 of WS₂(0001), with [1-1-1] along [1-100], in 43.4 Å² and 90 atoms; the film is strained by −1.9% and −3.9% in the plane and +4.8% along its normal", "values": {"electron_barrier_eV": 0.63, "hole_barrier_eV": 0.87, "work_of_separation_J_per_m2": 1.43, "shortest_distance_across_A": 2.49, "interface_dipole_eV": 0.18}, "standard_errors": {}, "definitions": {"electron_barrier_eV": "The substrate's conduction edge less the Fermi level.", "hole_barrier_eV": "The Fermi level less the substrate's valence edge.", "work_of_separation_J_per_m2": "The energy to part the interface into two relaxed slabs, with the film still strained.", "shortest_distance_across_A": "The shortest distance between an atom of the substrate and one of the film.", "interface_dipole_eV": "How far joining raises the film's levels against the substrate's, from where a common vacuum level puts them."}, "search": ["the learned potential PET-MAD, with D3's dispersion, relaxed 32 placings, and has a work of separation of 1.87 J/m² for this one", "WS₂ ends, before relaxing and in one cell of its face, in S, W at 1.6 Å"], "other_endings": [], "bonding": "shortest distance across 2.49 Å (Nb–S, the film's atom first); contacts within 1.17 times their covalent radii and 0.7 Å of both atoms' shortest: Nb–S 25.3 per nm² at 2.49–3.14 Å", "structure": {"cell_A": [[0.0, 5.486, 0.0], [-7.919, -2.743, 0.0], [0.0, 0.0, 48.0]], "symbols": "S W S S W S S W S S W S S W S S W S S W S S W S S W S S W S S W S S W S S W S S W S S W S S W S S W S S W S S W S S W S Nb Nb Nb Nb Nb Nb Nb Nb Nb Nb Nb Nb Nb Nb Nb Nb Nb Nb Nb Nb Nb Nb Nb Nb Nb Nb Nb Nb Nb Nb", "substrate_atoms": 60, "positions_from_the_learned_potential_A": [[-4.75, 0.91, 7.2], [-6.34, 1.83, 8.76], [-4.75, 0.91, 10.32], [-6.33, 1.83, 13.37], [-4.75, 0.91, 14.93], [-6.33, 1.83, 16.5], [-4.75, 0.91, 19.58], [-6.33, 1.83, 21.14], [-4.75, 0.91, 22.71], [-6.31, 1.85, 25.78], [-4.75, 0.92, 27.36], [-6.36, 1.81, 28.92], [-1.58, 0.91, 7.2], [-3.17, 1.83, 8.76], [-1.58, 0.91, 10.32], [-3.17, 1.83, 13.37], [-1.58, 0.91, 14.93], [-3.17, 1.83, 16.5], [-1.58, 0.91, 19.58], [-3.17, 1.83, 21.14], [-1.58, 0.91, 22.71], [-3.18, 1.84, 25.8], [-1.58, 0.92, 27.31], [-3.14, 1.82, 29.01], [-3.17, 3.66, 7.2], [-4.75, -0.92, 8.76], [-3.17, 3.66, 10.32], [-4.75, -0.91, 13.37], [-3.17, 3.66, 14.93], [-4.75, -0.91, 16.5], [-3.17, 3.66, 19.58], [-4.75, -0.91, 21.14], [-3.17, 3.66, 22.71], [-4.75, -0.91, 25.83], [-3.16, 3.66, 27.36], [-4.73, -0.92, 29.04], [-6.33, -1.83, 7.2], [-0.0, 1.83, 8.76], [-6.33, -1.83, 10.32], [-0.0, 1.83, 13.37], [-6.33, -1.83, 14.93], [-0.0, 1.83, 16.5], [-6.33, -1.83, 19.58], [-0.0, 1.83, 21.14], [-6.33, -1.83, 22.71], [-7.9, -0.93, 25.76], [-6.34, -1.82, 27.36], [-0.04, 1.89, 28.91], [-7.92, 0.91, 7.2], [-1.58, 4.57, 8.76], [-7.92, 0.91, 10.32], [-1.58, 4.57, 13.37], [-0.0, 3.66, 14.93], [-1.58, 4.57, 16.5], [-0.0, 3.66, 19.58], [-1.58, 4.57, 21.14], [-0.0, 3.66, 22.71], [-1.61, 4.58, 25.76], [-7.91, 0.92, 27.28], [-1.54, 4.59, 28.88], [-1.25, 4.9, 40.8], [-7.85, -2.42, 38.49], [-1.25, 4.9, 36.05], [-7.82, -2.4, 33.63], [-1.27, 4.87, 31.33], [-1.25, 2.15, 40.8], [-7.85, 0.33, 38.49], [-1.25, 2.15, 36.05], [-7.86, 0.32, 33.63], [-1.24, 2.14, 31.2], [-6.53, -1.5, 40.8], [-5.21, -0.59, 38.49], [-6.53, -1.5, 36.05], [-5.22, -0.58, 33.57], [-6.52, -1.49, 31.05], [-3.89, 3.07, 40.8], [-2.57, 3.98, 38.49], [-3.89, 3.07, 36.05], [-2.59, 3.98, 33.62], [-3.87, 3.1, 31.21], [-6.53, 1.24, 40.8], [-5.21, 2.16, 38.49], [-6.53, 1.24, 36.05], [-5.19, 2.17, 33.6], [-6.52, 1.28, 31.34], [-3.89, 0.32, 40.8], [-2.57, 1.24, 38.49], [-3.89, 0.33, 36.05], [-2.56, 1.23, 33.61], [-3.88, 0.36, 31.17]], "relaxed_positions_A": [[-4.75, 0.91, 7.2], [-6.34, 1.83, 8.76], [-4.75, 0.91, 10.32], [-6.33, 1.83, 13.37], [-4.75, 0.91, 14.93], [-6.33, 1.83, 16.5], [-4.75, 0.91, 19.58], [-6.33, 1.83, 21.14], [-4.75, 0.91, 22.71], [-6.33, 1.85, 25.78], [-4.78, 0.92, 27.35], [-6.39, 1.8, 28.91], [-1.58, 0.91, 7.2], [-3.17, 1.83, 8.76], [-1.58, 0.91, 10.32], [-3.17, 1.83, 13.37], [-1.58, 0.91, 14.93], [-3.17, 1.83, 16.5], [-1.58, 0.91, 19.58], [-3.17, 1.83, 21.14], [-1.58, 0.91, 22.71], [-3.21, 1.84, 25.78], [-1.62, 0.92, 27.32], [-3.17, 1.83, 29.02], [-3.17, 3.66, 7.2], [-4.75, -0.92, 8.76], [-3.17, 3.66, 10.32], [-4.75, -0.91, 13.37], [-3.17, 3.66, 14.93], [-4.75, -0.91, 16.5], [-3.17, 3.66, 19.58], [-4.75, -0.91, 21.14], [-3.17, 3.66, 22.71], [-4.78, -0.92, 25.82], [-3.18, 3.66, 27.34], [-4.73, -0.92, 29.07], [-6.33, -1.83, 7.2], [-0.0, 1.83, 8.76], [-6.33, -1.83, 10.32], [0.0, 1.83, 13.37], [-6.33, -1.83, 14.93], [0.0, 1.83, 16.5], [-6.33, -1.83, 19.58], [0.0, 1.83, 21.14], [-6.33, -1.83, 22.71], [-7.92, -0.94, 25.77], [-6.36, -1.83, 27.37], [-0.06, 1.87, 28.94], [-7.92, 0.91, 7.2], [-1.58, 4.57, 8.76], [-7.92, 0.91, 10.32], [-1.58, 4.57, 13.37], [0.0, 3.66, 14.93], [-1.58, 4.57, 16.5], [0.0, 3.66, 19.58], [-1.58, 4.57, 21.14], [0.0, 3.66, 22.71], [-1.62, 4.58, 25.75], [-7.94, 0.91, 27.28], [-1.57, 4.59, 28.89], [-1.22, 4.9, 40.9], [-7.82, -2.41, 38.58], [-1.22, 4.91, 36.14], [-7.79, -2.4, 33.71], [-1.24, 4.88, 31.34], [-1.22, 2.16, 40.9], [-7.82, 0.34, 38.58], [-1.22, 2.16, 36.14], [-7.83, 0.32, 33.71], [-1.18, 2.15, 31.28], [-6.5, -1.5, 40.9], [-5.18, -0.58, 38.58], [-6.5, -1.49, 36.14], [-5.19, -0.57, 33.67], [-6.49, -1.48, 31.14], [-3.86, 3.08, 40.9], [-2.54, 3.99, 38.58], [-3.86, 3.08, 36.14], [-2.54, 3.99, 33.71], [-3.83, 3.08, 31.28], [-6.5, 1.25, 40.9], [-5.18, 2.16, 38.58], [-6.5, 1.25, 36.14], [-5.17, 2.18, 33.68], [-6.48, 1.29, 31.34], [-3.86, 0.33, 40.9], [-2.54, 1.25, 38.58], [-3.86, 0.33, 36.14], [-2.54, 1.24, 33.7], [-3.85, 0.34, 31.22]], "largest_force_eV_per_A": 0.068}, "run_times": ["structure search with the learned potential PET-MAD and D3 (90 atoms): 125 s on 16 vCPUs (AMD EPYC).", "r²SCAN+rVV10 potentials and edges of a bulk crystal in our DFT code (6 atoms): 7 s on 16 vCPUs (AMD EPYC).", "HSE06 band edges of a bulk crystal in our DFT code (6 atoms): 10 s on 16 vCPUs (AMD EPYC).", "r²SCAN+rVV10 relaxation of a slab in our DFT code, 3 runs (30 to 90 atoms): 27 to 148 s each on 16 vCPUs (Intel Xeon).", "r²SCAN+rVV10 single point of a slab in our DFT code, 3 runs (30 to 90 atoms): 40 to 173 s each on 16 vCPUs (Intel Xeon)."]}